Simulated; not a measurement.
{"material": "P3₁21 GeO₂(10-10) on P6₃/mmc CuAlO₂(11-20)", "family": "junctions of semiconductors and insulators", "design": {"substrate": "CuAlO2 P6_3/mmc", "film": "GeO2 P3_121", "fit": 1}, "method": "One abrupt interface between two stoichiometric slabs in vacuum, at 0 K, with the film strained to the substrate. Indices are on the axes of each space group's standard setting. Each crystal was relaxed beforehand in r²SCAN+rVV10 in VASP. The learned potential PET-MAD ranked its faces and endings, and with D3 chose the arrangement, and but for magnetic metals and some other magnets set the film's thinning and inner displacements and each slab's far face, which DFT holds as they are. r²SCAN+rVV10 in our DFT code (PAW, 480 eV, dipole correction) relaxed up to 6 Å on each side of the interface, and the same atoms of each slab alone, for up to three pairs of endings. The values are those of the pair with the highest work of separation less the cost of its two cuts, which is the potential's less what the bare slabs gain in DFT. Band edges are those of the unstrained bulk crystals in HSE06, plus any spin–orbit shift from r²SCAN in VASP, lined up by the atoms' potentials in each slab's middle, and followed to the interface along any field there.", "check_against_measurements": {"summary": "The valence offsets were compared with published measurements on 103 pairs, whatever face was measured, and the conduction offsets on 40, many of them derived from measured gaps. They were 0.91 and 0.93 eV off (root mean square). Half of the valence offsets were within 0.38 eV, but 19 missed by over 1 eV, and the worst by 3.9 eV. Sorted afterwards, those with a face that is said to be made neutral by a partly filled plane, or with a warning of a field, did no better than predicting no change, and those with a gap of over 6 eV were about 1.2 eV off. The work and the dipole are unchecked. About a fifth of the library was added after this comparison: most of its magnets, ordered alloys and semimetals, every crystal of over 24 atoms, and those with Pr, Nd or a noble gas.", "properties": {"valence offset": {"bar": "missed, with a mean error in a change of 0.92 eV, against a bar of 0.35 and 1.76 for predicting no change", "least_change_taken_as_resolved": "0.95 eV"}, "conduction offset": {"bar": "missed, with a mean error in a change of 0.70 eV, against a bar of 0.35 and 1.42 for predicting no change", "least_change_taken_as_resolved": "0.95 eV"}}}, "warnings": ["Nothing tests how far the two crystals would react in time, or whether this interface could be grown. Other faces, endings or oxygen contents can give very different values."], "caution": "Some of these results are doubtful; see the notes after them.", "substrate": {"formula": "CuAlO2", "space_group": "P6_3/mmc", "lattice_lengths_A": [2.834, 2.834, 11.297], "face": "(11-20)", "cells_in_the_ending": 1, "outer_planes_before_relaxing": "Cu₂Al₂O₄, Cu₂Al₂O₄ at 1.4 Å, Cu₂Al₂O₄ at 2.8 Å", "on_the_relaxed_bare_face": "each element's outermost atom lies at a depth of 0.0 Å for O, 0.1 Å for Cu and 0.3 Å for Al", "hse06_gap_eV": 3.5, "r2scan_rvv10_gap_without_spin_orbit_coupling_eV": 2.26, "spin_orbit_coupling_included": true, "bare_ionisation_energy_eV": 5.6, "bare_electron_affinity_eV": 2.09}, "film": {"formula": "GeO2", "space_group": "P3_121", "lattice_lengths_A": [4.927, 4.927, 5.651], "face": "(10-10)", "cells_in_the_ending": 1, "outer_planes_before_relaxing": "O, GeO at 0.5 Å, GeO at 1.2 Å, O at 1.6 Å", "on_the_relaxed_bare_face": "each element's outermost atom lies at a depth of 0.0 Å for O and 0.7 Å for Ge", "note": "The lattice lengths are the unstrained crystal's, and the bare levels the strained film's.", "hse06_gap_eV": 5.43, "r2scan_rvv10_gap_without_spin_orbit_coupling_eV": 4.14, "spin_orbit_coupling_included": true, "bare_ionisation_energy_eV": 9.36, "bare_electron_affinity_eV": 3.93}, "fit": "2 cells of GeO₂(10-10) on 1 of CuAlO₂(11-20), with [1-210] along [1-100], in 55.4 Å² and 194 atoms; the film is strained by +0.0% and −0.4% in the plane and +0.5% along its normal", "values": {"valence_offset_eV": -2.87, "conduction_offset_eV": -0.94, "work_of_separation_J_per_m2": 2.27, "shortest_distance_across_A": 1.78, "interface_dipole_eV": 0.9, "alignment": "staggered (type II), with the lower conduction edge in GeO₂ and the higher valence edge in CuAlO₂"}, "standard_errors": {}, "definitions": {"valence_offset_eV": "The film's valence edge less the substrate's.", "conduction_offset_eV": "The film's conduction edge less the substrate's.", "work_of_separation_J_per_m2": "The energy to part the interface into two relaxed slabs, with the film still strained.", "shortest_distance_across_A": "The shortest distance between an atom of the substrate and one of the film.", "interface_dipole_eV": "How far joining raises the film's levels against the substrate's, from where a common vacuum level puts them."}, "search": ["the learned potential PET-MAD, with D3's dispersion, relaxed 32 placings of 2 pairs of endings, and has a work of separation of 2.31 J/m² for this one", "CuAlO₂ ends, before relaxing and in one cell of its face, in Cu₂Al₂O₄, Cu₂Al₂O₄ at 1.4 Å, Cu₂Al₂O₄ at 2.8 Å", "GeO₂ ends, before relaxing and in one cell of its face, in O, GeO at 0.5 Å, GeO at 1.2 Å, O at 1.6 Å", "GeO₂ is chiral, and the search may have laid it in either hand"], "other_endings": ["in the same DFT with GeO₂ ending in O, Ge at 0.4 Å, O at 0.7 Å, O at 1.7 Å, which ranks 1.52 J/m² behind: valence offset −2.81 eV, conduction offset −0.88 eV, dipole +1.31 eV and work of separation 1.16 J/m², with a bare ionisation energy of 9.72 eV for GeO₂ and O–Al nearest across (its joined cell's furthest atom, of O, moved 1.10 Å; less sure, for states deep in a bare slab's gap and a rearranged bare slab)"], "bonding": "shortest distance across 1.78 Å (O–Al, the film's atom first); contacts within 1.17 times their covalent radii and 0.7 Å of both atoms' shortest: O–Al 5.4 per nm² at 1.78–2.03 Å, Ge–O 3.6 per nm² at 1.82–1.87 Å", "structure": {"cell_A": [[4.908, 0.0, 0.0], [0.0, 11.297, 0.0], [0.0, 0.0, 51.2]], "symbols": "Cu Cu Al Al O O O O Cu Cu Al Al O O O O Cu Cu Al Al O O O O Cu Cu Al Al O O O O Cu Cu Al Al O O O O Cu Cu Al Al O O O O Cu Cu Al Al O O O O Cu Cu Al Al O O O O Cu Cu Al Al O O O O Cu Cu Al Al O O O O Cu Cu Al Al O O O O Cu Cu Al Al O O O O Cu Cu Al Al O O O O O Ge O O O Ge Ge O O O Ge O O O Ge Ge O O O Ge O O O Ge Ge O O O Ge O O O Ge Ge O O O Ge O O O Ge Ge O O O Ge O O O Ge Ge O O O Ge O O O Ge Ge O O O Ge O O O Ge Ge O O O Ge O O O Ge Ge O O O Ge O O O Ge Ge O O", "substrate_atoms": 104, "positions_from_the_learned_potential_A": [[3.48, 2.82, 6.64], [1.43, 8.47, 6.65], [0.0, 11.29, 6.83], [0.0, 5.64, 6.83], [3.46, 0.96, 6.57], [1.45, 10.33, 6.58], [1.45, 6.6, 6.58], [3.46, 4.68, 6.58], [0.85, 2.82, 8.12], [4.05, 8.47, 8.12], [2.45, 11.3, 7.91], [2.45, 5.65, 7.91], [0.88, 0.99, 8.06], [4.03, 10.31, 8.07], [4.03, 6.63, 8.06], [0.87, 4.66, 8.07], [3.29, 2.82, 9.45], [1.62, 8.47, 9.45], [4.91, 11.3, 9.51], [4.91, 5.65, 9.51], [3.29, 0.96, 9.44], [1.62, 10.34, 9.44], [1.62, 6.61, 9.44], [3.28, 4.69, 9.44], [0.82, 2.82, 10.89], [4.09, 8.47, 10.89], [2.45, 0.0, 10.86], [2.45, 5.65, 10.86], [0.82, 0.97, 10.89], [4.09, 10.33, 10.89], [4.09, 6.62, 10.89], [0.82, 4.68, 10.89], [3.27, 2.82, 12.3], [1.64, 8.47, 12.3], [4.91, 0.0, 12.3], [4.91, 5.65, 12.3], [3.27, 0.96, 12.3], [1.64, 10.33, 12.3], [1.64, 6.61, 12.3], [3.27, 4.69, 12.3], [0.82, 2.82, 13.72], [4.09, 8.47, 13.72], [2.45, 0.0, 13.72], [2.45, 5.65, 13.72], [0.82, 0.96, 13.72], [4.09, 10.33, 13.72], [4.09, 6.61, 13.72], [0.82, 4.69, 13.72], [3.27, 2.82, 15.14], [1.64, 8.47, 15.14], [4.91, 0.0, 15.14], [4.91, 5.65, 15.14], [3.27, 0.96, 15.14], [1.64, 10.33, 15.14], [1.64, 6.61, 15.14], [3.27, 4.69, 15.14], [0.82, 2.82, 16.55], [4.09, 8.47, 16.55], [2.45, 0.0, 16.55], [2.45, 5.65, 16.55], [0.82, 0.96, 16.55], [4.09, 10.33, 16.55], [4.09, 6.61, 16.55], [0.82, 4.69, 16.55], [3.27, 2.82, 17.97], [1.64, 8.47, 17.97], [4.91, 0.0, 17.97], [4.91, 5.65, 17.97], [3.27, 0.96, 17.97], [1.64, 10.33, 17.97], [1.64, 6.61, 17.97], [3.27, 4.69, 17.97], [0.82, 2.82, 19.4], [4.09, 8.47, 19.4], [2.45, 11.29, 19.4], [2.46, 5.64, 19.4], [0.81, 0.96, 19.4], [4.09, 10.33, 19.37], [4.09, 6.62, 19.4], [0.82, 4.68, 19.37], [3.27, 2.79, 20.8], [1.63, 8.43, 20.81], [4.9, 11.26, 20.82], [4.91, 5.62, 20.81], [3.26, 0.92, 20.85], [1.63, 10.29, 20.76], [1.64, 6.58, 20.85], [3.28, 4.66, 20.75], [0.84, 2.73, 22.16], [4.09, 8.39, 22.23], [2.44, 11.17, 22.25], [2.47, 5.55, 22.26], [0.81, 0.89, 22.26], [4.08, 10.26, 22.19], [4.1, 6.53, 22.31], [0.84, 4.6, 22.14], [3.26, 2.71, 23.38], [1.57, 8.39, 23.41], [0.04, 11.07, 23.69], [4.87, 5.27, 23.61], [3.31, 0.84, 23.76], [1.62, 10.22, 23.55], [1.58, 6.47, 23.75], [3.26, 4.51, 23.47], [4.5, 6.11, 44.61], [0.28, 4.77, 43.71], [0.14, 3.3, 44.63], [1.93, 5.19, 43.35], [2.77, 2.25, 43.23], [4.41, 1.97, 43.7], [1.98, 6.63, 42.33], [0.35, 1.59, 42.18], [4.49, 4.33, 42.15], [2.65, 6.16, 40.81], [3.7, 4.74, 40.66], [2.75, 3.32, 40.3], [4.8, 5.15, 39.36], [0.48, 2.28, 39.0], [2.13, 2.77, 38.76], [4.59, 6.53, 38.3], [2.93, 1.38, 38.07], [2.34, 4.15, 37.7], [0.3, 6.03, 36.75], [1.31, 4.65, 36.39], [0.3, 3.27, 36.03], [2.34, 5.15, 35.07], [2.93, 2.28, 34.71], [4.59, 2.77, 34.48], [2.14, 6.53, 34.01], [0.48, 1.38, 33.78], [4.79, 4.15, 33.42], [2.75, 6.03, 32.46], [3.77, 4.65, 32.1], [2.75, 3.27, 31.74], [4.8, 5.15, 30.79], [0.48, 2.28, 30.42], [2.13, 2.77, 30.19], [4.59, 6.53, 29.74], [2.92, 1.37, 29.5], [2.4, 4.17, 29.15], [0.29, 5.97, 28.2], [1.39, 4.66, 27.84], [0.61, 3.14, 27.4], [2.33, 5.37, 26.52], [3.31, 2.19, 26.07], [0.05, 2.76, 25.8], [1.66, 6.66, 25.58], [0.82, 1.26, 25.05], [0.49, 4.15, 24.88], [4.5, 0.46, 44.61], [0.28, 10.42, 43.71], [0.14, 8.95, 44.63], [1.93, 10.84, 43.35], [2.77, 7.9, 43.23], [4.41, 7.62, 43.7], [1.98, 0.99, 42.33], [0.35, 7.24, 42.18], [4.49, 9.98, 42.15], [2.65, 0.51, 40.81], [3.7, 10.39, 40.66], [2.75, 8.97, 40.3], [4.8, 10.8, 39.36], [0.48, 7.92, 39.0], [2.13, 8.42, 38.76], [4.59, 0.88, 38.3], [2.93, 7.02, 38.07], [2.34, 9.8, 37.7], [0.3, 0.39, 36.75], [1.31, 10.3, 36.39], [0.3, 8.92, 36.03], [2.34, 10.8, 35.07], [2.93, 7.92, 34.71], [4.59, 8.42, 34.48], [2.14, 0.88, 34.01], [0.48, 7.02, 33.78], [4.79, 9.8, 33.42], [2.75, 0.39, 32.46], [3.77, 10.3, 32.1], [2.75, 8.92, 31.74], [4.8, 10.8, 30.79], [0.48, 7.92, 30.42], [2.13, 8.42, 30.19], [4.58, 0.89, 29.75], [2.94, 7.04, 29.47], [2.25, 9.77, 29.07], [0.27, 0.44, 28.17], [1.19, 10.3, 27.81], [0.06, 8.99, 27.49], [2.35, 10.78, 26.56], [2.46, 8.16, 26.01], [4.16, 8.64, 25.98], [2.51, 0.75, 25.41], [4.83, 7.04, 25.51], [4.31, 10.01, 24.96]], "relaxed_positions_A": [[3.48, 2.82, 6.64], [1.43, 8.47, 6.65], [0.0, 11.29, 6.83], [0.0, 5.64, 6.83], [3.46, 0.96, 6.57], [1.45, 10.33, 6.58], [1.45, 6.6, 6.58], [3.46, 4.68, 6.58], [0.85, 2.82, 8.12], [4.05, 8.47, 8.12], [2.45, 11.3, 7.91], [2.45, 5.65, 7.91], [0.88, 0.99, 8.06], [4.03, 10.31, 8.07], [4.03, 6.63, 8.06], [0.87, 4.66, 8.07], [3.29, 2.82, 9.45], [1.62, 8.47, 9.45], [4.91, 11.3, 9.51], [4.91, 5.65, 9.51], [3.29, 0.96, 9.44], [1.62, 10.34, 9.44], [1.62, 6.61, 9.44], [3.28, 4.69, 9.44], [0.82, 2.82, 10.89], [4.09, 8.47, 10.89], [2.45, 0.0, 10.86], [2.45, 5.65, 10.86], [0.82, 0.97, 10.89], [4.09, 10.33, 10.89], [4.09, 6.62, 10.89], [0.82, 4.68, 10.89], [3.27, 2.82, 12.3], [1.64, 8.47, 12.3], [4.91, 0.0, 12.3], [4.91, 5.65, 12.3], [3.27, 0.96, 12.3], [1.64, 10.33, 12.3], [1.64, 6.61, 12.3], [3.27, 4.69, 12.3], [0.82, 2.82, 13.72], [4.09, 8.47, 13.72], [2.45, 0.0, 13.72], [2.45, 5.65, 13.72], [0.82, 0.96, 13.72], [4.09, 10.33, 13.72], [4.09, 6.61, 13.72], [0.82, 4.69, 13.72], [3.27, 2.82, 15.14], [1.64, 8.47, 15.14], [4.91, 0.0, 15.14], [4.91, 5.65, 15.14], [3.27, 0.96, 15.14], [1.64, 10.33, 15.14], [1.64, 6.61, 15.14], [3.27, 4.69, 15.14], [0.82, 2.82, 16.55], [4.09, 8.47, 16.55], [2.45, 0.0, 16.55], [2.45, 5.65, 16.55], [0.82, 0.96, 16.55], [4.09, 10.33, 16.55], [4.09, 6.61, 16.55], [0.82, 4.69, 16.55], [3.27, 2.82, 17.97], [1.64, 8.47, 17.97], [4.91, 0.0, 17.97], [4.91, 5.65, 17.97], [3.27, 0.96, 17.97], [1.64, 10.33, 17.97], [1.64, 6.61, 17.97], [3.27, 4.69, 17.97], [0.82, 2.81, 19.38], [4.09, 8.46, 19.38], [2.46, 11.28, 19.39], [2.45, 5.63, 19.39], [0.82, 0.95, 19.4], [4.1, 10.31, 19.38], [4.09, 6.61, 19.4], [0.82, 4.68, 19.37], [3.29, 2.78, 20.78], [1.65, 8.43, 20.8], [4.92, 11.25, 20.81], [4.9, 5.63, 20.8], [3.28, 0.91, 20.83], [1.65, 10.28, 20.79], [1.64, 6.58, 20.85], [3.28, 4.66, 20.76], [0.85, 2.74, 22.1], [4.1, 8.39, 22.22], [2.47, 11.19, 22.24], [2.46, 5.56, 22.25], [0.85, 0.89, 22.22], [4.12, 10.25, 22.23], [4.09, 6.54, 22.3], [0.84, 4.6, 22.13], [3.23, 2.76, 23.39], [1.57, 8.45, 23.38], [0.09, 11.22, 23.67], [4.86, 5.22, 23.59], [3.35, 0.9, 23.61], [1.66, 10.31, 23.67], [1.52, 6.49, 23.77], [3.23, 4.56, 23.5], [4.32, 6.16, 44.64], [0.1, 4.82, 43.73], [-0.04, 3.35, 44.65], [1.75, 5.24, 43.37], [2.59, 2.3, 43.25], [4.23, 2.02, 43.72], [1.8, 6.68, 42.35], [0.17, 1.64, 42.2], [4.31, 4.38, 42.18], [2.47, 6.21, 40.83], [3.51, 4.79, 40.68], [2.57, 3.37, 40.33], [4.62, 5.2, 39.39], [0.3, 2.32, 39.02], [1.95, 2.82, 38.79], [4.41, 6.58, 38.33], [2.75, 1.42, 38.1], [2.16, 4.2, 37.73], [0.12, 6.08, 36.78], [1.13, 4.7, 36.41], [0.12, 3.32, 36.05], [2.16, 5.2, 35.1], [2.75, 2.32, 34.74], [4.41, 2.82, 34.5], [1.95, 6.58, 34.04], [0.3, 1.42, 33.81], [4.61, 4.2, 33.44], [2.57, 6.08, 32.49], [3.58, 4.7, 32.13], [2.57, 3.32, 31.76], [4.62, 5.2, 30.81], [0.3, 2.32, 30.45], [1.95, 2.82, 30.21], [4.42, 6.56, 29.75], [2.74, 1.41, 29.55], [2.23, 4.24, 29.2], [0.09, 5.97, 28.21], [1.25, 4.7, 27.83], [0.6, 3.14, 27.37], [2.21, 5.53, 26.59], [3.41, 1.97, 26.0], [0.11, 2.66, 25.75], [1.58, 6.78, 25.57], [0.95, 1.23, 24.97], [0.47, 4.14, 24.91], [4.32, 0.51, 44.64], [0.1, 10.47, 43.73], [-0.04, 9.0, 44.65], [1.75, 10.89, 43.37], [2.59, 7.95, 43.25], [4.23, 7.66, 43.72], [1.8, 1.03, 42.35], [0.17, 7.29, 42.2], [4.31, 10.03, 42.18], [2.47, 0.56, 40.83], [3.51, 10.44, 40.68], [2.57, 9.02, 40.33], [4.62, 10.85, 39.39], [0.3, 7.97, 39.02], [1.95, 8.47, 38.79], [4.41, 0.93, 38.33], [2.75, 7.07, 38.1], [2.16, 9.84, 37.73], [0.12, 0.43, 36.78], [1.13, 10.35, 36.41], [0.12, 8.97, 36.05], [2.16, 10.85, 35.1], [2.75, 7.97, 34.74], [4.41, 8.47, 34.5], [1.95, 0.93, 34.04], [0.3, 7.07, 33.81], [4.61, 9.84, 33.44], [2.57, 0.43, 32.49], [3.58, 10.35, 32.13], [2.57, 8.97, 31.76], [4.62, 10.85, 30.81], [0.3, 7.97, 30.45], [1.95, 8.47, 30.21], [4.4, 0.94, 29.77], [2.77, 7.09, 29.49], [2.1, 9.85, 29.16], [0.12, 0.51, 28.21], [1.07, 10.39, 27.87], [-0.07, 9.09, 27.53], [2.25, 10.79, 26.68], [2.38, 8.28, 25.95], [4.05, 8.83, 26.0], [2.64, 0.5, 25.29], [4.77, 7.28, 25.48], [4.15, 10.35, 25.08]], "largest_force_eV_per_A": 0.071}, "notes_on_the_results": {"warnings": ["Alone, the slab of GeO₂ has rearranged, moving an atom of O by 1.7 Å. Its bare levels are that slab's, and the work is measured against it."]}, "run_times": ["structure search with the learned potential PET-MAD and D3 (194 atoms): 712 s on 16 vCPUs (AMD EPYC).", "r²SCAN+rVV10 potentials and edges of a bulk crystal in our DFT code, 2 runs (8 to 9 atoms): 4 to 6 s each on 16 vCPUs (AMD EPYC, Intel Xeon).", "HSE06 band edges of a bulk crystal in our DFT code, 2 runs (8 to 9 atoms): 9 to 10 s each on 16 vCPUs (AMD EPYC, Intel Xeon).", "r²SCAN+rVV10 relaxation of a slab in our DFT code, 5 runs (90 to 194 atoms): 53 to 1,510 s each on 16 vCPUs (AMD EPYC, Intel Xeon).", "r²SCAN+rVV10 single point of a slab in our DFT code, 5 runs (90 to 194 atoms): 30 to 204 s each on 16 vCPUs (AMD EPYC, Intel Xeon)."]}